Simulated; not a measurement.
{"series": "Thermal ALD from Cu(acac)2 and Al(CH3)2Cl and then H2", "what_changes": "the film or its face", "about": "These values are gathered from the members' own records, and the series may have further members that aren't given here. A pair of members is compared in the methods that have both. The methods disagree on it if two put it in opposite orders, each by more than any stated margin, and it's otherwise too close to tell if one is within that margin. Signs are counted likewise. A percentage is null where the mean size is within the margin. Agreement between methods doesn't show that they're right.", "quantities": [{"quantity": "the lowest temperature at which the precursor by itself goes on depositing its metal, or a carbide, nitride, oxide or phosphide of it, in K", "methods_and_checks": ["Our own mean-field simulations of thermal ALD on one face of the film, every 25 °C from 50 to 650 °C, with rate constants from plane-wave DFT: rev-vdW-DF2's structures and vibrations, and each functional's single points. Doses are 10 Pa of the precursor for 2 s and 100 Pa of each co-reactant for 10 s. optB88-vdW is close kin to rev-vdW-DF2, and RPBE has no dispersion, which can give a molecule a false barrier to landing. The model has only the film's own surface and buries free carbon only where a quantity says so, so it can miss the decomposition that ends a real window. It assumes that by-products never return, so that an uphill cycle can run, that a dose of Si or B limits itself, and that just one layer of a compound film can react in a cycle, and mixes freely. It also assumes that H and a co-reactant's own species don't crowd the precursor's, though in DFT's layers they do. Many windows rest on that, so a note gives rev-vdW-DF2's value with shared crowding where it differs. Each cycle has its own list of steps, whose choice can change a carbon-bearing precursor's growth hundreds of times, and decide whether there is any. A full layer can jam, since a step's products need their whole size in it, which can give a false lack of growth. Growth can be very sensitive to those sizes: making one residue 7% smaller cut one cycle's a hundredfold, and giving fragments that differ only in H their own sizes, in place of one, moved some onsets by over 200 K, in several functionals alike. Growth counts as the film's where it's near its composition, the precursor doesn't go on depositing with its residues, and no one foreign solid stays favoured, with over one atom a nm² of its foreign elements on the face, through all the doses (in unlimited growth, the precursor's) of the last cycle, or of most of the last ones where they swing. One usually is after some dose, so a real film may be impure. Growth doesn't count as self-limited where a longer dose of the precursor, or of a co-reactant with Al or Zn, was found to raise the deposit steeply, to several layers. All four functionals put every checked deposition from a halide, a carbonyl or RuO4 too far uphill, by about half of its enthalpy's mean size, so a lack of growth, or etching, may be false even where they agree. This model missed our pass mark against published processes (70% of each outcome right, and temperatures within 50 K, better than guessing their median and 75% in order). So did an earlier version, whose cases guided its changes. It ran at its own doses, on flat faces, and is fitted to no case, but wasn't built blind to any. Growth counted, self-limited or not, at any temperature that the paper tried, unless one foreign solid stayed favoured. The figures are rev-vdW-DF2's. Its new cases are too few for a pass. Of 6 processes that grew the metal, it grew it in 3, but all of those are just old cases with one more dose. In 6 that grew an oxide or a nitride, it grew no metal, but nothing else either. For 7 precursors, its temperatures of decomposition were a mean 219 K from the published ones (42% of the absolute temperature; +162 K with its sign), or 120 K (23%; +40 K) if their carbon can become graphite, against 85 K for guessing their median. Many of the published ones are only upper bounds, and one is disputed. On the old cases, which are no test of the changes, it grew the metal in 19 of the 24 that did (RPBE in 4, and rev-vdW-DF2 in 2 if every adsorbate crowds every other), and wrongly in 3 of the 11 that didn't. It was off by 78 K (16%; +58 K) in 18 lowest reported temperatures of growth, against 47 K for guessing, and by 267 K (50%; +255 K) in 8 of decomposition, or 126 K (24%; +37 K) with graphite, against 86 K. Temperatures outside 50 to 650 °C count as those ends, and without graphite 9 of the 15 precursors didn't decompose below 650 °C. Most of the processes that grew the metal burn the ligands of Ru, Rh or Ir, and none confirms the model's growth from a chloride, or of a silicide or an aluminide. The model also missed our pass mark on published processes for Co, Cu, Ni, Pt, W and four nitrides, with no silicide or aluminide among them. They were listed beforehand, but the model was then changed after runs on closely related cycles, and a few weren't calculated. In rev-vdW-DF2 it grew the metal in 13 of 15 that did (7 if every adsorbate crowds every other, and 4 in RPBE), though two of those were only a Cu precursor's own decomposition. The count stayed at 13 until more of nitrogen's steps were added, which made it 14, but that came after these results had been seen, so the gain is no test. It grew the metal in just 2 of 12 more that had been set aside as poorer tests. It grew a conducting nitride in 2 of 10 that did, and only from 450 °C. Of 28 that gave an oxide, another nitride or nothing, it wrongly grew the conductor in 11 (4 with that crowding), and nothing in 14. With O₂ or O₃ as the only co-reactant, all 12 processes of Co, Cu, Ni and W really gave oxides, but it gave the metal in 7. It was off by a mean 122 K (23% of the absolute temperature; +89 K with its sign) in 11 lowest reported temperatures of growth, most of all on the nitrides, against 79 K for guessing their median. In 11 temperatures of decomposition, many only bounds and none on Cu or Ni, it was off by 264 K (51%; +264 K), or 135 K (26%; +84 K) with graphite, against 66 K. Those figures count as 650 °C the 2 that didn't grow below that, and the 7 that didn't decompose (1 with graphite)."], "members": [{"member": "η₂-CuAl(001)", "note": "No temperature can be given in rev-vdW-DF2, r²SCAN+rVV10 and optB88-vdW. Any metal from the precursor by itself grows at this compound face's rates, though it would soon cover the face, so such growth may be false. As the precursor lands, a ligand already lets go of much of its hold on the metal, so its binding includes that, and its first barriers aren't those of the whole molecule. Whether a search finds such a form is partly chance, and can make similar precursors' binding differ by over 2 eV. The precursor's carbon has no sink in the model's main runs, so any that stays shuts the face, and limits the growth by assumption. A lack of deposition by the precursor alone, or a window's upper end, is therefore no sign that it's stable. In the other limit, if its carbon can also become graphite with no barrier, which may be too easy, the precursor alone still stops up to 650 °C in rev-vdW-DF2. Other residues, or fragments that don't reach bare C, can still shut the face, so that is no sign of stability either. Near or below the simulated amounts of O*, DFT's layers rebuild the face or react, so their saturation is unsure, and a real face may go on reacting.", "RPBE": 923.0}, {"member": "θ-CuAl₂(001)", "note": "No temperature can be given in rev-vdW-DF2, r²SCAN+rVV10, optB88-vdW and RPBE. As the precursor lands, a ligand already lets go of much of its hold on the metal, so its binding includes that, and its first barriers aren't those of the whole molecule. Whether a search finds such a form is partly chance, and can make similar precursors' binding differ by over 2 eV. The precursor's carbon has no sink in the model's main runs, so any that stays shuts the face, and limits the growth by assumption. A lack of deposition by the precursor alone, or a window's upper end, is therefore no sign that it's stable. In the other limit, if its carbon can also become graphite with no barrier, which may be too easy, the precursor alone still stops up to 650 °C in rev-vdW-DF2. Other residues, or fragments that don't reach bare C, can still shut the face, so that is no sign of stability either. Near or below the simulated amounts of O*, DFT's layers rebuild the face or react, so their saturation is unsure, and a real face may go on reacting."}, {"member": "θ-CuAl₂(101)", "note": "No temperature can be given in r²SCAN+rVV10. With shared crowding, none. Any metal from the precursor by itself grows at this compound face's rates, though it would soon cover the face, so such growth may be false. As the precursor lands, a ligand already lets go of much of its hold on the metal, so its binding includes that, and its first barriers aren't those of the whole molecule. Whether a search finds such a form is partly chance, and can make similar precursors' binding differ by over 2 eV. The precursor's carbon has no sink in the model's main runs, so any that stays shuts the face, and limits the growth by assumption. A lack of deposition by the precursor alone, or a window's upper end, is therefore no sign that it's stable. In the other limit, if its carbon can also become graphite with no barrier, which may be too easy, the precursor alone still stops up to 650 °C in rev-vdW-DF2. Other residues, or fragments that don't reach bare C, can still shut the face, so that is no sign of stability either. Near or below the simulated amounts of Cu* and O*, DFT's layers rebuild the face or react, so their saturation is unsure, and a real face may go on reacting.", "rev-vdW-DF2": 873.0, "optB88-vdW": 898.0, "RPBE": 873.0}]}, {"quantity": "the lowest temperature at which one dose of the precursor by itself leaves a C atom a nm² in broken ligands, in K", "methods_and_checks": ["Our own mean-field simulations of thermal ALD on one face of the film, every 25 °C from 50 to 650 °C, with rate constants from plane-wave DFT: rev-vdW-DF2's structures and vibrations, and each functional's single points. Doses are 10 Pa of the precursor for 2 s and 100 Pa of each co-reactant for 10 s. optB88-vdW is close kin to rev-vdW-DF2, and RPBE has no dispersion, which can give a molecule a false barrier to landing. The model has only the film's own surface and buries free carbon only where a quantity says so, so it can miss the decomposition that ends a real window. It assumes that by-products never return, so that an uphill cycle can run, that a dose of Si or B limits itself, and that just one layer of a compound film can react in a cycle, and mixes freely. It also assumes that H and a co-reactant's own species don't crowd the precursor's, though in DFT's layers they do. Many windows rest on that, so a note gives rev-vdW-DF2's value with shared crowding where it differs. Each cycle has its own list of steps, whose choice can change a carbon-bearing precursor's growth hundreds of times, and decide whether there is any. A full layer can jam, since a step's products need their whole size in it, which can give a false lack of growth. Growth can be very sensitive to those sizes: making one residue 7% smaller cut one cycle's a hundredfold, and giving fragments that differ only in H their own sizes, in place of one, moved some onsets by over 200 K, in several functionals alike. Growth counts as the film's where it's near its composition, the precursor doesn't go on depositing with its residues, and no one foreign solid stays favoured, with over one atom a nm² of its foreign elements on the face, through all the doses (in unlimited growth, the precursor's) of the last cycle, or of most of the last ones where they swing. One usually is after some dose, so a real film may be impure. Growth doesn't count as self-limited where a longer dose of the precursor, or of a co-reactant with Al or Zn, was found to raise the deposit steeply, to several layers. All four functionals put every checked deposition from a halide, a carbonyl or RuO4 too far uphill, by about half of its enthalpy's mean size, so a lack of growth, or etching, may be false even where they agree. This model missed our pass mark against published processes (70% of each outcome right, and temperatures within 50 K, better than guessing their median and 75% in order). So did an earlier version, whose cases guided its changes. It ran at its own doses, on flat faces, and is fitted to no case, but wasn't built blind to any. Growth counted, self-limited or not, at any temperature that the paper tried, unless one foreign solid stayed favoured. The figures are rev-vdW-DF2's. Its new cases are too few for a pass. Of 6 processes that grew the metal, it grew it in 3, but all of those are just old cases with one more dose. In 6 that grew an oxide or a nitride, it grew no metal, but nothing else either. For 7 precursors, its temperatures of decomposition were a mean 219 K from the published ones (42% of the absolute temperature; +162 K with its sign), or 120 K (23%; +40 K) if their carbon can become graphite, against 85 K for guessing their median. Many of the published ones are only upper bounds, and one is disputed. On the old cases, which are no test of the changes, it grew the metal in 19 of the 24 that did (RPBE in 4, and rev-vdW-DF2 in 2 if every adsorbate crowds every other), and wrongly in 3 of the 11 that didn't. It was off by 78 K (16%; +58 K) in 18 lowest reported temperatures of growth, against 47 K for guessing, and by 267 K (50%; +255 K) in 8 of decomposition, or 126 K (24%; +37 K) with graphite, against 86 K. Temperatures outside 50 to 650 °C count as those ends, and without graphite 9 of the 15 precursors didn't decompose below 650 °C. Most of the processes that grew the metal burn the ligands of Ru, Rh or Ir, and none confirms the model's growth from a chloride, or of a silicide or an aluminide. The model also missed our pass mark on published processes for Co, Cu, Ni, Pt, W and four nitrides, with no silicide or aluminide among them. They were listed beforehand, but the model was then changed after runs on closely related cycles, and a few weren't calculated. In rev-vdW-DF2 it grew the metal in 13 of 15 that did (7 if every adsorbate crowds every other, and 4 in RPBE), though two of those were only a Cu precursor's own decomposition. The count stayed at 13 until more of nitrogen's steps were added, which made it 14, but that came after these results had been seen, so the gain is no test. It grew the metal in just 2 of 12 more that had been set aside as poorer tests. It grew a conducting nitride in 2 of 10 that did, and only from 450 °C. Of 28 that gave an oxide, another nitride or nothing, it wrongly grew the conductor in 11 (4 with that crowding), and nothing in 14. With O₂ or O₃ as the only co-reactant, all 12 processes of Co, Cu, Ni and W really gave oxides, but it gave the metal in 7. It was off by a mean 122 K (23% of the absolute temperature; +89 K with its sign) in 11 lowest reported temperatures of growth, most of all on the nitrides, against 79 K for guessing their median. In 11 temperatures of decomposition, many only bounds and none on Cu or Ni, it was off by 264 K (51%; +264 K), or 135 K (26%; +84 K) with graphite, against 66 K. Those figures count as 650 °C the 2 that didn't grow below that, and the 7 that didn't decompose (1 with graphite)."], "members": [{"member": "η₂-CuAl(001)", "note": "Perhaps lower in rev-vdW-DF2, r²SCAN+rVV10, optB88-vdW and RPBE. Any metal from the precursor by itself grows at this compound face's rates, though it would soon cover the face, so such growth may be false. As the precursor lands, a ligand already lets go of much of its hold on the metal, so its binding includes that, and its first barriers aren't those of the whole molecule. Whether a search finds such a form is partly chance, and can make similar precursors' binding differ by over 2 eV. The precursor's carbon has no sink in the model's main runs, so any that stays shuts the face, and limits the growth by assumption. A lack of deposition by the precursor alone, or a window's upper end, is therefore no sign that it's stable. In the other limit, if its carbon can also become graphite with no barrier, which may be too easy, the precursor alone still stops up to 650 °C in rev-vdW-DF2. Other residues, or fragments that don't reach bare C, can still shut the face, so that is no sign of stability either. Near or below the simulated amounts of O*, DFT's layers rebuild the face or react, so their saturation is unsure, and a real face may go on reacting.", "rev-vdW-DF2": 323.0, "r²SCAN+rVV10": 323.0, "optB88-vdW": 323.0, "RPBE": 323.0}, {"member": "θ-CuAl₂(001)", "note": "Perhaps lower in rev-vdW-DF2, r²SCAN+rVV10, optB88-vdW and RPBE. As the precursor lands, a ligand already lets go of much of its hold on the metal, so its binding includes that, and its first barriers aren't those of the whole molecule. Whether a search finds such a form is partly chance, and can make similar precursors' binding differ by over 2 eV. The precursor's carbon has no sink in the model's main runs, so any that stays shuts the face, and limits the growth by assumption. A lack of deposition by the precursor alone, or a window's upper end, is therefore no sign that it's stable. In the other limit, if its carbon can also become graphite with no barrier, which may be too easy, the precursor alone still stops up to 650 °C in rev-vdW-DF2. Other residues, or fragments that don't reach bare C, can still shut the face, so that is no sign of stability either. Near or below the simulated amounts of O*, DFT's layers rebuild the face or react, so their saturation is unsure, and a real face may go on reacting.", "rev-vdW-DF2": 323.0, "r²SCAN+rVV10": 323.0, "optB88-vdW": 323.0, "RPBE": 323.0}, {"member": "θ-CuAl₂(101)", "note": "Perhaps lower in rev-vdW-DF2, r²SCAN+rVV10 and optB88-vdW. Any metal from the precursor by itself grows at this compound face's rates, though it would soon cover the face, so such growth may be false. As the precursor lands, a ligand already lets go of much of its hold on the metal, so its binding includes that, and its first barriers aren't those of the whole molecule. Whether a search finds such a form is partly chance, and can make similar precursors' binding differ by over 2 eV. The precursor's carbon has no sink in the model's main runs, so any that stays shuts the face, and limits the growth by assumption. A lack of deposition by the precursor alone, or a window's upper end, is therefore no sign that it's stable. In the other limit, if its carbon can also become graphite with no barrier, which may be too easy, the precursor alone still stops up to 650 °C in rev-vdW-DF2. Other residues, or fragments that don't reach bare C, can still shut the face, so that is no sign of stability either. Near or below the simulated amounts of Cu* and O*, DFT's layers rebuild the face or react, so their saturation is unsure, and a real face may go on reacting.", "rev-vdW-DF2": 323.0, "r²SCAN+rVV10": 323.0, "optB88-vdW": 323.0, "RPBE": 373.0}], "agreement": {"margin": 25.0, "all methods but RPBE": {"on_each_member's_sign": {"agree": 3, "disagree": 0}, "on_each_pair's_order": {"agree": 0, "disagree": 0, "too_close_to_tell": 3}}, "all methods": {"on_each_member's_sign": {"agree": 3, "disagree": 0}, "on_each_pair's_order": {"agree": 0, "disagree": 0, "too_close_to_tell": 3}}, "r²SCAN+rVV10 against rev-vdW-DF2": {"on_each_member's_sign": {"agree": 3, "disagree": 0}, "on_each_pair's_order": {"agree": 0, "disagree": 0, "too_close_to_tell": 3}, "mean_difference": 0.0, "mean_absolute_difference_as_percent_of_the_mean_size": 0.0, "mean_absolute_difference_in_changes_between_members_as_percent_of_their_mean_size": null}, "optB88-vdW against rev-vdW-DF2": {"on_each_member's_sign": {"agree": 3, "disagree": 0}, "on_each_pair's_order": {"agree": 0, "disagree": 0, "too_close_to_tell": 3}, "mean_difference": 0.0, "mean_absolute_difference_as_percent_of_the_mean_size": 0.0, "mean_absolute_difference_in_changes_between_members_as_percent_of_their_mean_size": null}, "RPBE against rev-vdW-DF2": {"on_each_member's_sign": {"agree": 3, "disagree": 0}, "on_each_pair's_order": {"agree": 0, "disagree": 0, "too_close_to_tell": 3}, "mean_difference": 16.7, "mean_absolute_difference_as_percent_of_the_mean_size": 5.2, "mean_absolute_difference_in_changes_between_members_as_percent_of_their_mean_size": null}}}, {"quantity": "the width of the film's window of self-limited growth up to 400 °C, in K (25 for each temperature in it)", "methods_and_checks": ["Our own mean-field simulations of thermal ALD on one face of the film, every 25 °C from 50 to 650 °C, with rate constants from plane-wave DFT: rev-vdW-DF2's structures and vibrations, and each functional's single points. Doses are 10 Pa of the precursor for 2 s and 100 Pa of each co-reactant for 10 s. optB88-vdW is close kin to rev-vdW-DF2, and RPBE has no dispersion, which can give a molecule a false barrier to landing. The model has only the film's own surface and buries free carbon only where a quantity says so, so it can miss the decomposition that ends a real window. It assumes that by-products never return, so that an uphill cycle can run, that a dose of Si or B limits itself, and that just one layer of a compound film can react in a cycle, and mixes freely. It also assumes that H and a co-reactant's own species don't crowd the precursor's, though in DFT's layers they do. Many windows rest on that, so a note gives rev-vdW-DF2's value with shared crowding where it differs. Each cycle has its own list of steps, whose choice can change a carbon-bearing precursor's growth hundreds of times, and decide whether there is any. A full layer can jam, since a step's products need their whole size in it, which can give a false lack of growth. Growth can be very sensitive to those sizes: making one residue 7% smaller cut one cycle's a hundredfold, and giving fragments that differ only in H their own sizes, in place of one, moved some onsets by over 200 K, in several functionals alike. Growth counts as the film's where it's near its composition, the precursor doesn't go on depositing with its residues, and no one foreign solid stays favoured, with over one atom a nm² of its foreign elements on the face, through all the doses (in unlimited growth, the precursor's) of the last cycle, or of most of the last ones where they swing. One usually is after some dose, so a real film may be impure. Growth doesn't count as self-limited where a longer dose of the precursor, or of a co-reactant with Al or Zn, was found to raise the deposit steeply, to several layers. All four functionals put every checked deposition from a halide, a carbonyl or RuO4 too far uphill, by about half of its enthalpy's mean size, so a lack of growth, or etching, may be false even where they agree. This model missed our pass mark against published processes (70% of each outcome right, and temperatures within 50 K, better than guessing their median and 75% in order). So did an earlier version, whose cases guided its changes. It ran at its own doses, on flat faces, and is fitted to no case, but wasn't built blind to any. Growth counted, self-limited or not, at any temperature that the paper tried, unless one foreign solid stayed favoured. The figures are rev-vdW-DF2's. Its new cases are too few for a pass. Of 6 processes that grew the metal, it grew it in 3, but all of those are just old cases with one more dose. In 6 that grew an oxide or a nitride, it grew no metal, but nothing else either. For 7 precursors, its temperatures of decomposition were a mean 219 K from the published ones (42% of the absolute temperature; +162 K with its sign), or 120 K (23%; +40 K) if their carbon can become graphite, against 85 K for guessing their median. Many of the published ones are only upper bounds, and one is disputed. On the old cases, which are no test of the changes, it grew the metal in 19 of the 24 that did (RPBE in 4, and rev-vdW-DF2 in 2 if every adsorbate crowds every other), and wrongly in 3 of the 11 that didn't. It was off by 78 K (16%; +58 K) in 18 lowest reported temperatures of growth, against 47 K for guessing, and by 267 K (50%; +255 K) in 8 of decomposition, or 126 K (24%; +37 K) with graphite, against 86 K. Temperatures outside 50 to 650 °C count as those ends, and without graphite 9 of the 15 precursors didn't decompose below 650 °C. Most of the processes that grew the metal burn the ligands of Ru, Rh or Ir, and none confirms the model's growth from a chloride, or of a silicide or an aluminide. The model also missed our pass mark on published processes for Co, Cu, Ni, Pt, W and four nitrides, with no silicide or aluminide among them. They were listed beforehand, but the model was then changed after runs on closely related cycles, and a few weren't calculated. In rev-vdW-DF2 it grew the metal in 13 of 15 that did (7 if every adsorbate crowds every other, and 4 in RPBE), though two of those were only a Cu precursor's own decomposition. The count stayed at 13 until more of nitrogen's steps were added, which made it 14, but that came after these results had been seen, so the gain is no test. It grew the metal in just 2 of 12 more that had been set aside as poorer tests. It grew a conducting nitride in 2 of 10 that did, and only from 450 °C. Of 28 that gave an oxide, another nitride or nothing, it wrongly grew the conductor in 11 (4 with that crowding), and nothing in 14. With O₂ or O₃ as the only co-reactant, all 12 processes of Co, Cu, Ni and W really gave oxides, but it gave the metal in 7. It was off by a mean 122 K (23% of the absolute temperature; +89 K with its sign) in 11 lowest reported temperatures of growth, most of all on the nitrides, against 79 K for guessing their median. In 11 temperatures of decomposition, many only bounds and none on Cu or Ni, it was off by 264 K (51%; +264 K), or 135 K (26%; +84 K) with graphite, against 66 K. Those figures count as 650 °C the 2 that didn't grow below that, and the 7 that didn't decompose (1 with graphite)."], "members": [{"member": "η₂-CuAl(001)", "note": "Any metal from the precursor by itself grows at this compound face's rates, though it would soon cover the face, so such growth may be false. As the precursor lands, a ligand already lets go of much of its hold on the metal, so its binding includes that, and its first barriers aren't those of the whole molecule. Whether a search finds such a form is partly chance, and can make similar precursors' binding differ by over 2 eV. The precursor's carbon has no sink in the model's main runs, so any that stays shuts the face, and limits the growth by assumption. A lack of deposition by the precursor alone, or a window's upper end, is therefore no sign that it's stable. In the other limit, if its carbon can also become graphite with no barrier, which may be too easy, the precursor alone still stops up to 650 °C in rev-vdW-DF2. Other residues, or fragments that don't reach bare C, can still shut the face, so that is no sign of stability either. At 250 °C in RPBE the cycles don't settle, but swing, and their mean is given. Such swings need the model's uniform layer, and may not be real. Near or below the simulated amounts of O*, DFT's layers rebuild the face or react, so their saturation is unsure, and a real face may go on reacting.", "rev-vdW-DF2": 0.0, "r²SCAN+rVV10": 0.0, "optB88-vdW": 0.0, "RPBE": 0.0}, {"member": "θ-CuAl₂(001)", "note": "As the precursor lands, a ligand already lets go of much of its hold on the metal, so its binding includes that, and its first barriers aren't those of the whole molecule. Whether a search finds such a form is partly chance, and can make similar precursors' binding differ by over 2 eV. The precursor's carbon has no sink in the model's main runs, so any that stays shuts the face, and limits the growth by assumption. A lack of deposition by the precursor alone, or a window's upper end, is therefore no sign that it's stable. In the other limit, if its carbon can also become graphite with no barrier, which may be too easy, the precursor alone still stops up to 650 °C in rev-vdW-DF2. Other residues, or fragments that don't reach bare C, can still shut the face, so that is no sign of stability either. Near or below the simulated amounts of O*, DFT's layers rebuild the face or react, so their saturation is unsure, and a real face may go on reacting.", "rev-vdW-DF2": 0.0, "r²SCAN+rVV10": 0.0, "optB88-vdW": 0.0, "RPBE": 0.0}, {"member": "θ-CuAl₂(101)", "note": "Any metal from the precursor by itself grows at this compound face's rates, though it would soon cover the face, so such growth may be false. As the precursor lands, a ligand already lets go of much of its hold on the metal, so its binding includes that, and its first barriers aren't those of the whole molecule. Whether a search finds such a form is partly chance, and can make similar precursors' binding differ by over 2 eV. The precursor's carbon has no sink in the model's main runs, so any that stays shuts the face, and limits the growth by assumption. A lack of deposition by the precursor alone, or a window's upper end, is therefore no sign that it's stable. In the other limit, if its carbon can also become graphite with no barrier, which may be too easy, the precursor alone still stops up to 650 °C in rev-vdW-DF2. Other residues, or fragments that don't reach bare C, can still shut the face, so that is no sign of stability either. Growth counts as self-limited at 650 °C in optB88-vdW; 325 °C in RPBE, but may not be saturated, since at up to 100 K less the deposit rises steeply with a longer dose. At 225 °C in r²SCAN+rVV10; 375 °C in RPBE the cycles don't settle, but swing, and their mean is given. Such swings need the model's uniform layer, and may not be real. Near or below the simulated amounts of Cu* and O*, DFT's layers rebuild the face or react, so their saturation is unsure, and a real face may go on reacting.", "rev-vdW-DF2": 0.0, "r²SCAN+rVV10": 0.0, "optB88-vdW": 0.0, "RPBE": 0.0}], "agreement": {"margin": 25.0, "all methods but RPBE": {"on_each_member's_sign": {"agree": 0, "disagree": 0, "too_close_to_tell": 3}, "on_each_pair's_order": {"agree": 0, "disagree": 0, "too_close_to_tell": 3}}, "all methods": {"on_each_member's_sign": {"agree": 0, "disagree": 0, "too_close_to_tell": 3}, "on_each_pair's_order": {"agree": 0, "disagree": 0, "too_close_to_tell": 3}}, "r²SCAN+rVV10 against rev-vdW-DF2": {"on_each_member's_sign": {"agree": 0, "disagree": 0, "too_close_to_tell": 3}, "on_each_pair's_order": {"agree": 0, "disagree": 0, "too_close_to_tell": 3}, "mean_difference": 0.0, "mean_absolute_difference_as_percent_of_the_mean_size": null, "mean_absolute_difference_in_changes_between_members_as_percent_of_their_mean_size": null}, "optB88-vdW against rev-vdW-DF2": {"on_each_member's_sign": {"agree": 0, "disagree": 0, "too_close_to_tell": 3}, "on_each_pair's_order": {"agree": 0, "disagree": 0, "too_close_to_tell": 3}, "mean_difference": 0.0, "mean_absolute_difference_as_percent_of_the_mean_size": null, "mean_absolute_difference_in_changes_between_members_as_percent_of_their_mean_size": null}, "RPBE against rev-vdW-DF2": {"on_each_member's_sign": {"agree": 0, "disagree": 0, "too_close_to_tell": 3}, "on_each_pair's_order": {"agree": 0, "disagree": 0, "too_close_to_tell": 3}, "mean_difference": 0.0, "mean_absolute_difference_as_percent_of_the_mean_size": null, "mean_absolute_difference_in_changes_between_members_as_percent_of_their_mean_size": null}}}]}